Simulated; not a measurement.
{"formula": "Rb3In3SnO8", "space_group": "R-3m", "property": "effective masses", "method": {"name": "r²SCAN without spin–orbit coupling or phonons, as the bare bands' conductivity masses, averaged over each edge's carriers at 300 K", "program": "The DFT code and BoltzTraP2 26.3.1", "known_error": "We have no test on bands as narrow as its holes', whose masses depend strongly on the functional, and whose real carriers often hop as small polarons, while in our tests the electrons' masses of 12 semiconductors were 8% off HSE06's."}, "notes": ["A carrier's mass is the harmonic mean over directions.", "The distance to the next band is the least at one k-point, among the states within 0.1 eV of the edge.", "Coordinates of k are in the reciprocal axes of the conventional cell.", "The remaining notes are on the crystal's structure and ground state.", "The gap in r²SCAN is typically 20 to 30% too narrow, by our tests."], "values": {"electron_mass_mₑ": 0.34, "electron_masses_by_direction_mₑ": {"in the ab plane": 0.31, "along c": 0.43}, "electron_density_of_states_mass_mₑ": 0.34, "effective_density_of_conduction_states_at_300_K_per_cm3": 5e+18, "conduction_bottom_at": "Γ", "distance_to_the_next_conduction_band_eV": 2.32, "hole_mass_mₑ": 3.3, "hole_masses_by_direction_mₑ": {"in the ab plane": 2.6, "along c": 6.9}, "hole_density_of_states_mass_mₑ": 4.8, "effective_density_of_valence_states_at_300_K_per_cm3": 2.6e+20, "valence_top_at": "zone-boundary point k = (0, 0, 1.5)", "distance_to_the_next_valence_band_eV": 0.0}, "structure": {"cell": {"a": 6.56, "c": 19.626}, "sites": [["Rb", "9d", 0.5, 0, 0.5], ["In", "9e", 0.5, 0, 0], ["Sn", "3a", 0, 0, 0], ["O", "6c", 0, 0, 0.2773], ["O", "18h", 0.1585, 0.8415, 0.0557]], "relaxed_in": "r²SCAN", "starting_structure": "a guess, made by putting other elements into another crystal's structure, and relaxing or resizing it with learned potentials"}, "ground_state": {"method": "r²SCAN", "program": "dft", "energy_above_hull_meV_per_atom": 1, "magnetic_order": "none"}, "run_times": {"this_property": ["r²SCAN single point with band energies, 2 runs (15 atoms, 50 k-points): 9 s (bands at 34 k-points) and 18 s (bands at 32 k-points) on 4 vCPUs (AMD EPYC).", "r²SCAN single point with band energies, 4 runs (15 atoms, 50 k-points): from 8 s (bands at 320 k-points) to 22 s (bands at 214 k-points) on 16 vCPUs, summing to 53 s.", "BoltzTraP2, band interpolation and Boltzmann transport (15 atoms, 9 bands, 500 irreducible k-points): 16 s on 4 vCPUs (Intel Xeon).", "Together these used 17 vCPU-minutes."]}}